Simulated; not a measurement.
{"series": "Local modes of Mg_Ga–Si_Ga(0) across hosts", "what_changes": "the host", "about": "These values are gathered from the members' own records, and the series may have further members that aren't given here. A pair of members is compared in the methods that have both. The methods disagree on it if two put it in opposite orders, each by more than any stated margin, and it's otherwise too close to tell if one is within that margin. Signs are counted likewise. A percentage is null where the mean size is within the margin. Agreement between methods doesn't show that they're right.", "quantities": [{"quantity": "the harmonic wavenumber of the highest local vibrational mode of the defect's light atoms and their neighbours, in cm⁻¹", "methods_and_checks": ["Plane-wave PAW DFT in VASP, by finite displacements, in cells of 64 to 224 sites. Each method relaxes the defect itself, on one fixed lattice. A mode counts as local only outside the host's phonon bands, so a defect with none may still vibrate faster than one whose mode lies in a gap between them. Another method's value is for the mode that is highest in r²SCAN, though it may not be that method's own highest. It's r²SCAN's value times their ratio, which may be from a smaller cell or fewer k-points. A small v is a vacancy. For modes of heavier atoms, r²SCAN passed a check against 45 measured lines in semiconductors, with none in an oxide. It found no mode for one. Its harmonic values of the rest were 2.0% off on average and 9% at worst, and its changes between defects in one host were 8% off, with the right sign in 269 of the 270 that were over 3%. HSE06 was about 2% off, and PBEsol and RPBE 3 to 4% too low."], "members": [{"member": "wurtzite GaN", "note": "In r²SCAN it lies 13% above the host's phonon bands. The light atom with the largest share is Si (24%), which is nearest to N at 1.74 Å and N at 1.78 Å.", "r²SCAN": 836.0, "HSE06": 842.0, "PBEsol": 818.0, "RPBE": 833.0}, {"member": "zinc-blende GaAs", "note": "In r²SCAN it lies 37% above the host's phonon bands. The light atom with the largest share is Si (82%), which is nearest to As at 2.35 Å and As at 2.38 Å.", "r²SCAN": 390.0, "HSE06": 401.0, "PBEsol": 386.0, "RPBE": 393.0}, {"member": "zinc-blende GaP", "note": "In r²SCAN it lies 20% above the host's phonon bands. The light atom with the largest share is Si (57%), which is nearest to P at 2.24 Å and P at 2.28 Å.", "r²SCAN": 477.0, "HSE06": 485.0, "PBEsol": 468.0, "RPBE": 477.0}, {"member": "β-Ga₂O₃", "note": "In r²SCAN it lies 15% above the host's phonon bands. The light atom with the largest share is Si (39%), which is nearest to O at 1.63 Å and O at 1.65 Å.", "r²SCAN": 931.0, "HSE06": 940.0, "PBEsol": 909.0, "RPBE": 915.0}], "agreement": {"margin": 10.0, "all methods": {"on_each_member's_sign": {"agree": 4, "disagree": 0}, "on_each_pair's_order": {"agree": 6, "disagree": 0}}, "HSE06 against r²SCAN": {"on_each_member's_sign": {"agree": 4, "disagree": 0}, "on_each_pair's_order": {"agree": 6, "disagree": 0}, "mean_difference": 8.5, "mean_absolute_difference_as_percent_of_the_mean_size": 1.3, "mean_absolute_difference_in_changes_between_members_as_percent_of_their_mean_size": 0.8}, "PBEsol against r²SCAN": {"on_each_member's_sign": {"agree": 4, "disagree": 0}, "on_each_pair's_order": {"agree": 6, "disagree": 0}, "mean_difference": -13.2, "mean_absolute_difference_as_percent_of_the_mean_size": 2.0, "mean_absolute_difference_in_changes_between_members_as_percent_of_their_mean_size": 3.2}, "RPBE against r²SCAN": {"on_each_member's_sign": {"agree": 4, "disagree": 0}, "on_each_pair's_order": {"agree": 6, "disagree": 0}, "mean_difference": -4.0, "mean_absolute_difference_as_percent_of_the_mean_size": 0.8, "mean_absolute_difference_in_changes_between_members_as_percent_of_their_mean_size": 3.0}}}]}